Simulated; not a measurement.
{"property": "binding of a point defect to a dislocation", "host": "Ta", "host_structure": "bcc", "dislocation": "1/2⟨111⟩ edge dislocation", "burgers_vector": "1/2⟨111⟩, 2.84 Å long", "line": "⟨112⟩", "glide_plane": "{110}", "defect": "Sn in place of Ta", "series": ["Substitutes for Ta, and its vacancy, at the 1/2⟨111⟩ edge dislocation in Ta, by defect", "Sn in place of Ta at the dislocations of Ta, by dislocation", "Substitutional Sn at the 1/2⟨111⟩ edge dislocation in bcc elements, by host"], "definition": "The defect's energy in the perfect crystal less that at its best place found at the core, each over the same cell without it, so that a positive value means attraction. The defect is defined by the atoms added and removed, and may take any shape.", "cell": "A periodic cell of 414 atoms, 8.0 Å long along the line, has two straight dislocations of opposite sign. Each lies 20 Å from the nearest other, and the cell was strained to cancel its mean normal stresses across the line, which leaves shear stresses of up to 0.3 GPa. One dislocation takes the defect.", "method": "Plane-wave PAW DFT in our DFT code, at 0 K, with no vibrations or spin–orbit coupling. Every run has a cutoff of 330 eV (the middle of its fade, and below the program's default for many elements), with our DFT code's larger frozen core for Ta, and Gaussian smearing of 0.25 eV. PBEsol relaxed the structures, at its own lattice. The values in r²SCAN and RPBE are single points on those, scaled to each one's own volume. Each supercell's energy follows our DFT code's search for lower electronic states, magnetic ones included. The reference is a perfect supercell of 216 atoms with the same length along the line. Forces are under 0.02 eV/Å, with the atoms over 11 Å across the line from the defect held, on a 1×1×2 k-mesh that is shifted by a quarter step. Half-shifted meshes of 2×2×8 and 3×3×8 in the two cells, run from the same moments with no new search, change PBEsol's binding by -0.07 eV, which is added to each method's value. They also decide between places within 0.08 eV.", "search": "At the core the learned potential PET-MAD made 47 relaxations, from unlike sites and from random leaps. DFT relaxed 6 structures: the lowest of those and some sites picked for their strain or bonding. The perfect crystal was searched likewise, with 1 in DFT.", "known_errors": "This kind of calculation narrowly missed its check against measurements. r²SCAN gave 9 of 13 bindings within a factor of 1.5 (median error 18%), while H in Al, N in Fe, O in Ta and Ag in Al were 36 to 70% too weak. Differences between like cases had 13 of 16 signs right, but a median error of 53%, where 50% was allowed. That covers only the hosts Al, Fe, Ni, Cu, Ag, Ta and W. In a test with embedded-atom potentials, this cell bound a vacancy 8% more strongly in W and 2% more strongly in Fe than a cell over twice as wide. In 5 DFT repeats, a line at least half as long again changed the binding by 0.015 eV (3%) on average. In 11 random cases, a search twice as wide and from another seed changed none by over 0.03 eV (3%). On nine bindings in Al, Cu, Mo and W, eight of them in smaller cells, r²SCAN in VASP differed by 0.012 eV (2%) on average, and by at most 0.035 eV (9%). On 27 in Al, Nb and Ta it differed by 0.029 eV (4%) on average, and most for Fe, whose moments differed too: by 0.12 eV (14%) in Ta, and by 0.23 eV in Nb, where our DFT code found no binding. In 58 tests of r²SCAN, PBEsol and RPBE on small cells, these settings gave forces within 0.5% of those at 600 eV with the default cores.", "binding_energy_eV": {"PBEsol": 0.2, "r²SCAN": 0.1, "RPBE": 0.19}, "agreement": "All find attraction. They span 0.10 eV, or 61% of their mean size.", "by_place": {"about": "PBEsol's binding at each unlike place that it relaxed, on the relaxations' mesh, plus the finer meshes' change of the best place's binding. So the other rows can be 0.1 eV off.", "columns": ["x from the core's middle (Å)", "y", "the clean site's volume (% over the crystal's)", "nearest atoms", "binding (eV)"], "rows": [[0.5, 1.8, 11.5, "14 Ta at 2.86–3.56 Å", 0.2], [0.0, -0.8, -2.7, "12 Ta at 2.69–3.20 Å", 0.04], [-0.9, -0.8, -3.2, "12 Ta at 2.69–3.25 Å", 0.03], [-1.8, -0.7, -3.3, "12 Ta at 2.69–3.30 Å", 0.0], [-14.5, 0.0, -0.3, "14 Ta at 2.91–3.29 Å", -0.06, "between the dislocations"], [0.0, -3.1, -3.8, "14 Ta at 2.79–3.41 Å", -0.32]]}, "structures_in_PBEsol": {"about": "Of the main states. Atoms are given in Å from the guest, with z along the line, and at the core y normal to {110}. The crystal's nearest neighbours are 2.84 Å apart. A Löwdin charge depends on its basis, and suits only a comparison of the two places.", "clean_core": {"atoms_unlike_the_crystal's_by_common_neighbour_analysis_in_8.04_ang_of_line": {"other": 13}}, "at_the_core": {"ang_from_the_core's_middle": 1.9, "side": "away from the extra half-plane (stretched)", "clean_site's_Voronoi_volume_percent_over_the_crystal's": 11.5, "nearest_atoms": "14 Ta at 2.86–3.56 Å", "ang_off_its_site": 0.09, "host_atoms_that_moved_over_0.3_bonds": 0, "Lowdin_charge_e": -0.36, "moment_added_to_the_cell_muB": 0.0, "atoms": ["Sn 0.00 0.00 0.00", "Ta 1.02 2.29 -1.38", "Ta -1.07 2.27 1.40", "Ta 0.36 -2.48 1.43", "Ta -0.50 -2.49 -1.38", "Ta -1.21 -0.07 -2.77", "Ta 1.16 -0.07 2.80", "Ta 3.26 0.02 0.07", "Ta 1.99 2.22 1.36", "Ta -2.03 2.20 -1.33", "Ta -3.31 -0.02 -0.05", "Ta 2.20 -0.02 -2.60", "Ta 2.11 -2.48 -1.13", "Ta -2.25 -0.05 2.62", "Ta -2.24 -2.52 1.16", "Ta 2.96 -2.42 1.53", "Ta -3.09 -2.46 -1.52"]}, "in_the_perfect_crystal": {"nearest_atoms": "14 Ta at 2.92–3.29 Å", "ang_off_its_site": 0.0, "host_atoms_that_moved_over_0.3_bonds": 0, "Lowdin_charge_e": -0.33, "moment_added_to_the_cell_muB": 0.0, "atoms": ["Sn 0.00 0.00 0.00", "Ta -2.92 0.01 0.00", "Ta 2.92 -0.01 0.00", "Ta -0.97 2.39 1.37", "Ta 0.97 -2.39 -1.37", "Ta 0.97 2.39 -1.37", "Ta -0.97 -2.39 1.37", "Ta -0.97 0.00 -2.76", "Ta 0.97 0.00 2.76", "Ta -1.90 0.00 2.65", "Ta 1.90 0.00 -2.65", "Ta -1.89 -2.32 -1.34", "Ta 1.89 2.32 1.34", "Ta -1.90 2.33 -1.34", "Ta 1.90 -2.33 1.34"]}}, "run_times": ["PBEsol relaxation of the host alone in the dipole's cell, with a search for lower electronic states, in our DFT code (414 atoms): 88 s on one H200.", "a search of a defect's sites and shapes, with the learned potential PET-MAD, 2 runs (216 to 414 atoms): 61 to 116 s each on 16 vCPUs (AMD EPYC).", "PBEsol relaxation of the defect in the dipole's cell, with a search for lower electronic states, in our DFT code, 6 runs (414 atoms): 76 to 81 s each on one H100.", "PBEsol single point of the host alone in the dipole's cell, on a finer mesh, in our DFT code (414 atoms): 34 s on one H100.", "PBEsol single point of the defect in the dipole's cell, on a finer mesh, in our DFT code (414 atoms): 31 s on one H100.", "r²SCAN single point of the defect in the dipole's cell, with a search for lower electronic states, in our DFT code (414 atoms): 115 s on one H100.", "r²SCAN single point of the host alone in the dipole's cell, with a search for lower electronic states, in our DFT code (414 atoms): 118 s on one H100.", "RPBE single point of the defect in the dipole's cell, with a search for lower electronic states, in our DFT code (414 atoms): 64 s on one H100.", "RPBE single point of the host alone in the dipole's cell, with a search for lower electronic states, in our DFT code (414 atoms): 64 s on one H200.", "PBEsol relaxation of the host alone in the perfect supercell, with a search for lower electronic states, in our DFT code (216 atoms): 687 s on 16 vCPUs (AMD EPYC).", "PBEsol relaxation of the defect in the perfect supercell, with a search for lower electronic states, in our DFT code (216 atoms): 2,880 s on 16 vCPUs (Intel Xeon).", "PBEsol single point of the host alone in the perfect supercell, on a finer mesh, in our DFT code (216 atoms): 20 s on one H200.", "PBEsol single point of the defect in the perfect supercell, on a finer mesh, in our DFT code (216 atoms): 20 s on one H100.", "r²SCAN single point of the defect in the perfect supercell, with a search for lower electronic states, in our DFT code (216 atoms): 40 s on one H100.", "r²SCAN single point of the host alone in the perfect supercell, with a search for lower electronic states, in our DFT code (216 atoms): 1,145 s on 16 vCPUs (AMD EPYC).", "RPBE single point of the defect in the perfect supercell, with a search for lower electronic states, in our DFT code (216 atoms): 25 s on one H100.", "RPBE single point of the host alone in the perfect supercell, with a search for lower electronic states, in our DFT code (216 atoms): 814 s on 16 vCPUs (AMD EPYC)."]}